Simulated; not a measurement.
{"reaction": "IrH(PF3)4 + OH → Ir(PF3)4 + H2O", "what": "Abstraction in the gas: OH takes H from Ir.", "about": "One reaction of two uncharged molecules in the gas. The first is a precursor for atomic layer or chemical vapour deposition, a fragment of one or the product of its earlier exchanges, and the other a co-reactant, etchant, by-product or radical that it may meet. Such reactions run where doses overlap, and are only analogues of those on a surface. The reaction was listed by rule, so the same pair may react faster in another way, and its molecules may never have been made. Each is taken as a monomer, though some, such as BH3 and many of Al's, dimerise. Formulas show which atoms are joined, and no multiple bonds.", "method": {"program": "PySCF 2.15.1, in Gaussian basis sets with density fitting. Elements beyond Kr have scalar-relativistic core potentials, and lighter ones no relativity.", "search": "The learned potential OrbMol-v2 searched each molecule's shapes, conformers and spins. It sought the path from random guesses with the bonds half made, and by drawing the free molecules together, and followed each saddle down on both sides. Isomers of one complex are taken to interconvert freely.", "structures": "The lowest few forms of each molecule and the lowest path's saddles were relaxed in ωB97X-D3(BJ), in def2-TZVP with def2-SVP on C and H. So were that path's intermediates, and the reactants' complex and the deepest one where the potential binds them by over 34 kJ/mol, in one whole spin. That functional also gave the harmonic vibrations (by finite differences), the dipoles, the Mayer bond orders and the Hirshfeld charges, whose free atoms are spherical, spin-restricted Hartree–Fock ones.", "energies": "Single points on those structures in def2-TZVPD, with no counterpoise correction. ωB97M-V is the main method, and each molecule has the spin that is lowest in it. Open shells are unrestricted, and so is a singlet saddle, pair's complex or molecule with a partly filled d shell, where ωB97X-D3(BJ) finds that lower. Those states were tested for stability only in that functional, from which the others start. The d⁰ molecules of Cr, Ru and Os were tested too, unless a doubt says otherwise, but are taken as open shells only where all four functionals prefer that by 8 kJ/mol or more, since exact exchange favours it. Other singlet molecules are restricted and untested. r²SCAN has no exact exchange, and usually puts barriers too low. Spin–orbit coupling is left out, but for the levels of free O, OH and halogen atoms, which are from separate first-order PBE0 runs in our DFT code.", "thermal_terms": "Ideal gases at 1 bar, of rigid rotors with unscaled harmonic vibrations, each in one conformer. The entropy of modes under about 100 cm⁻¹ is damped by Grimme's formula. All the methods share these terms."}, "known_errors": ["Against measurements on small molecules, ωB97M-V missed three of our five marks. Its reaction enthalpies are off by 7 kJ/mol on average (8%) in 27 cases with no transition metal, which passed, and by 20 (24%) in 14 with one, which missed. Its 16 rates of abstraction are off threefold on average, which passed. Its 12 other rates are off twentyfold, and their changes between like cases by 106%, which missed. The worst are its only two of transition metals: Ti(NMe2)4 with NH3 is ten million times too slow, for no known reason, and Fe(CO)4 with H2, which changes spin, 20,000 times too fast. Its 20 activation energies are off by 7 kJ/mol (42%), which missed. In that order CCSD(T), which lacks that Ti case, is off by 6%, 16%, elevenfold, eightfold and 21%. Four more cases have no calculated rate. Nearly all the rates are of silanes and germanes, and none is of Mo, W, Ru, Rh or Ir, nor of an exchange between centres, a silylation, an addition to an oxo or a transfer of O.", "In 47 random cases with a rate, most of them small, a separate search from other random starts gave one over ten times higher in 1 (2%), by 300,000 times, and over ten times lower in 2.", "DFT refines only the potential's lowest saddle for a stage, unless that fails. "], "molecules": {"IrH(PF3)4": {"spin": "singlet", "reacting_bonds": ["Ir–H 1.63 Å, order 0.72"], "charges_e": ["Ir -0.23"], "dipole_D": 0.54, "symmetry_number": 3}, "OH": {"spin": "doublet", "dipole_D": 1.75, "symmetry_number": 1}, "Ir(PF3)4": {"spin": "doublet", "charges_e": ["Ir -0.24"], "dipole_D": 0.05, "symmetry_number": 4}, "H2O": {"spin": "singlet", "reacting_bonds": ["O–H 0.96 Å, order 1.00"], "dipole_D": 2.05, "symmetry_number": 2}}, "reaction_enthalpy_at_298_K_kJ_mol": {"ωB97M-V": -138.0, "PW6B95-D3(BJ)": -150.8, "PBE0-D3(BJ)": -143.1, "r²SCAN-D4": -144.5, "range": "12.8 kJ/mol, 9% of their mean size", "signs": "agree"}, "of_which_zero_point_kJ_mol": 11.2, "reaction_entropy_at_298_K_J_mol_K": 11.2, "ωB97M-V_reaction_free_energy_at_1_bar_kJ_mol": {"100 °C": -142.1, "200 °C": -143.0, "300 °C": -143.7, "400 °C": -144.4}, "paths": [{"whole_spin": "doublet", "tries": 208, "path": "The lowest found, which DFT didn't confirm whole, so it has no rate. A lower one may exist.", "stages": [{"no_saddle_in_DFT": "The potential has one between the reactants' complex and the products' complex. Its run crashed, or ran out of time or memory."}]}], "doubts": ["An open 5d shell has strong spin–orbit coupling, which is left out, and can move these energies by tens of kJ/mol."], "run_times": ["search over shapes, conformers and spins, with the learned potential OrbMol-v2, 4 runs (2 to 18 atoms): 9 to 39 s each on 4 vCPUs (Intel Xeon).", "ωB97X-D3(BJ) relaxations and vibrations, and single points in four functionals, in PySCF, 2 runs (17 to 18 atoms): 4,472 to 9,120 s each on 32 vCPUs (AMD EPYC).", "ωB97X-D3(BJ) relaxations and vibrations, and single points in four functionals, in PySCF, 2 runs (2 to 3 atoms): 7 to 18 s each on 4 vCPUs (AMD EPYC).", "search for a reaction's path, with the learned potential OrbMol-v2, 2 runs (20 atoms): 384 to 581 s each on 16 vCPUs (AMD EPYC, Intel Xeon).", "a saddle search in PySCF, with no result as it passed its time limit: 60,004 s on 32 vCPUs (AMD EPYC).", "a saddle search in PySCF, with no result as it passed its time limit: 60,004 s on 60 vCPUs (AMD EPYC)."]}